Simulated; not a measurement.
{"series": "Adsorption of SiHx on fluorinated α-Al₂O₃(0001), with 15.3 bridging F per nm²", "what_changes": "the number of H", "about": "These values are gathered from the members' own records, and the series may have further members that aren't given here. A pair of members is compared in the methods that have both. The methods disagree on it if two put it in opposite orders, each by more than any stated margin, and it's otherwise too close to tell if one is within that margin. Signs are counted likewise. A percentage is null where the mean size is within the margin. Agreement between methods doesn't show that they're right.", "quantities": [{"quantity": "adsorption energy, in eV", "methods_and_checks": ["Plane-wave PAW DFT, with one adsorbate in a periodic slab's cell. A learned potential proposed the poses, r²SCAN+rVV10 relaxed the best, and the other functionals took its lowest structure, which they relaxed again on metals and left as it was elsewhere, so another form may be lower in them. Each value is for the lowest structure found in which the adsorbate stays whole, counted from the clean slab and the free adsorbate, and is negative for binding. A member that reacted in every start, or in effect in its lowest structure, is missing. Reactions weren't searched for and no barrier was calculated, so a member with no remark on a lower product may be only metastable too. Members can also differ in their cell, as each one's coverage shows, and unlike surfaces in their slab's thickness and in how fully they're ended."], "members": [{"member": "SiH2", "note": "0.7 per nm²; no bond to the surface; the search also met a lower product of a reaction, at -0.61 eV in r²SCAN+rVV10; its class is unchecked against measurements", "r²SCAN+rVV10": -0.32, "rev-vdW-DF2": -0.26, "RPBE-D3": -0.26, "HSE06-D3": -0.38, "ωB97M-V": -0.3}, {"member": "SiH3", "note": "0.7 per nm²; no bond to the surface; its class is unchecked against measurements", "r²SCAN+rVV10": -0.15, "rev-vdW-DF2": -0.15, "RPBE-D3": -0.19, "HSE06-D3": -0.24, "ωB97M-V": -0.17}, {"member": "SiH4", "note": "0.7 per nm²; no bond to the surface; its class is unchecked against measurements", "r²SCAN+rVV10": -0.16, "rev-vdW-DF2": -0.16, "RPBE-D3": -0.19, "HSE06-D3": -0.23, "ωB97M-V": -0.18}], "agreement": {"margin": 0.05, "all methods": {"on_each_member's_sign": {"agree": 3, "disagree": 0}, "on_each_pair's_order": {"agree": 2, "disagree": 0, "too_close_to_tell": 1}}, "rev-vdW-DF2 against r²SCAN+rVV10": {"on_each_member's_sign": {"agree": 3, "disagree": 0}, "on_each_pair's_order": {"agree": 2, "disagree": 0, "too_close_to_tell": 1}, "mean_difference": 0.02, "mean_absolute_difference_as_percent_of_the_mean_size": 9.5, "mean_absolute_difference_in_changes_between_members_as_percent_of_their_mean_size": 35.3}, "RPBE-D3 against r²SCAN+rVV10": {"on_each_member's_sign": {"agree": 3, "disagree": 0}, "on_each_pair's_order": {"agree": 2, "disagree": 0, "too_close_to_tell": 1}, "mean_difference": -0.00333, "mean_absolute_difference_as_percent_of_the_mean_size": 20.6, "mean_absolute_difference_in_changes_between_members_as_percent_of_their_mean_size": 58.8}, "HSE06-D3 against r²SCAN+rVV10": {"on_each_member's_sign": {"agree": 3, "disagree": 0}, "on_each_pair's_order": {"agree": 2, "disagree": 0, "too_close_to_tell": 1}, "mean_difference": -0.0733, "mean_absolute_difference_as_percent_of_the_mean_size": 34.9, "mean_absolute_difference_in_changes_between_members_as_percent_of_their_mean_size": 17.6}, "ωB97M-V against r²SCAN+rVV10": {"on_each_member's_sign": {"agree": 3, "disagree": 0}, "on_each_pair's_order": {"agree": 2, "disagree": 0, "too_close_to_tell": 1}, "mean_difference": -0.00667, "mean_absolute_difference_as_percent_of_the_mean_size": 9.5, "mean_absolute_difference_in_changes_between_members_as_percent_of_their_mean_size": 23.5}}}]}